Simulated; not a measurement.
{"capacitor": "A film of polar (Pca2₁) Hf₀.₅Zr₀.₅O₂ (001), 8 cation planes thick, at the polar bulk's lattice, between Ti-ended TiN(111) electrodes, polarised upwards, with one O vacancy between cation planes 3 and 4, on a site that is threefold in the bulk", "model": "It's a periodic stack at 0 K, which starts as one domain with abrupt, coherent interfaces, though the search may move their outermost anions. One slab of the electrode joins the film's top to the next image's bottom, which shorts the capacitor. The cell's area is 79.2 Å², each plane has 6 of the film's cations, and the electrodes are strained onto it. The alloy is one ordered arrangement, with the same composition in every layer, so its gap can differ from a random alloy's. Unless a change is named, the film starts stoichiometric, with each face ending in half of a plane of O, one for each outermost cation. Polarisation is counted from the cubic fluorite's, with every O kept between its two planes of cations.", "method": "Plane-wave PAW DFT in VASP 6.6.1 at 520 eV, with 2 irreducible k-points, Gaussian smearing of 0.15 eV and no spin. For each face the learned potential PET-MAD proposed structures, from a basin-hopping search of the registry and the outermost atoms' places, at one orientation of the electrode. Where it found several low ones, they were ranked by three DFT steps each, in a film of 6 cation planes whose middle was held as in the bulk. The whole stack's atoms and its third cell vector were then relaxed in r²SCAN+rVV10, with PET-MAD proposing the steps. Every other method is a single point on that structure. In that relaxed stack PET-MAD tried 6 anions to take. After three DFT steps its best starts had 0.70 eV (where the defect left its sort of site), 1.17 eV, 0.00 eV (from the unrelaxed site), 0.37 eV, 0.84 eV and 0.15 eV (from the unrelaxed site) over the one that was relaxed in r²SCAN+rVV10, as a neutral cell. The defect repeats every 79 Å² (1.3×10¹⁴ cm⁻²), with its nearest image 5.2 Å away. A defect can trade electrons with the electrodes, and a charged one is then a sheet of charge, which can cost more than a dilute one would. The O goes to O₂ at 0 K, with no zero-point energy or correction of the molecule's binding. Where atoms took each other's sites, the defect is given where it ended. The emptied site is carried with the cation planes beside it. The bands' shifts are those of the electrostatic potential at the cations. A barrier is the distance from the Fermi level to the film's band edge, extrapolated to its outermost cations along the straight line of the electrostatic potential at its middle's atoms, whose slope is the field. In a polar (001) fluorite that line is fitted with a tail from each face, which falls to 31% a plane, so its field is the one that the middle would have without the faces' distortions. r²SCAN+rVV10's edges are those of a crystal that repeats the film's middle, on a Γ-centred mesh and without spin–orbit coupling. A layer's offset is null where it lacks a fifth or more of the bulk's anions.", "known_errors": "These energies have no measured values to be checked against. Faces of nearly the same energy can have very different barriers, and the search can miss a lower one. Between HfO₂, Hf₀.₅Zr₀.₅O₂ and ZrO₂ on one electrode, beyond the usual shift between those films, 30% of the barriers differed by over 0.25 eV (14% of their mean), and the worst by 2.5 eV, which can reverse the change on switching. So such a difference may come from the face that was found, and not from the film or electrode.", "numerical_checks": "The relaxation took 8 DFT points, and left a largest force of 0.018 eV/Å. A single point with spin ended with moments of up to 0.27 µB, on Ti, and an energy 0.110 eV a cell lower.", "the_film's_bulk": {"lattice": "stress-free", "atoms_in_its_cell": 12, "that_cell's_r²SCAN+rVV10_edges_A": [5.245, 5.035, 5.057], "angles_deg": [90.0, 90.0, 90.0], "gaps_eV": {"r²SCAN+rVV10": 4.59, "PBEsol": 4.03, "LDA": 3.97, "RPBE": 4.14, "TASK": 5.33, "HSE06": 5.75}, "the_polar_phase's_r²SCAN+rVV10_polarisation_across_the_film_uC_per_cm2": 54.7, "its_PBEsol_optical_permittivity": 5.22}, "the_electrodes": {"crystal": "rock-salt TiN", "face": "Ti-ended TiN(111)", "r²SCAN+rVV10_bulk_a_b_c_A": [4.222, 4.222, 4.222], "principal_strains_to_fit_the_film_percent": [1.4, 1.2], "atomic_planes": 7, "atoms_in_its_first_plane": {"Ti": 10}}, "energy_to_make_it_eV": {"r²SCAN+rVV10": 6.77, "PBEsol": 6.31, "LDA": 6.82, "RPBE": 5.73, "the_methods_agree_in_sign": "yes", "PBEsol_on_a_finer_k-mesh": 6.32, "r²SCAN+rVV10_with_spin": 6.77}, "without_the_defect": {"outcome": "It stays polar, with 90% of the bulk's polarisation across its middle, though at a face it became distorted.", "r²SCAN+rVV10_barriers_at_the_bottom_and_top_eV": {"for_electrons": [0.93, 0.39], "for_holes": [3.65, 4.19]}, "r²SCAN+rVV10_upward_field_MV_per_cm": -3.1}, "r²SCAN+rVV10_surroundings": {"the_emptied_site": {"height_above_the_bottom_cation_plane_A": 5.73, "its_nearest_atoms_before_A": "Zr 2.03; Zr 2.12; Hf 2.14; O 2.51; O 2.70; O 2.72; O 2.78; O 2.81", "and_after_A": "Zr 1.98; Zr 2.11; Hf 2.16; O 2.43; O 2.68; O 2.72; O 2.72; O 2.80"}, "electrons_that_the_electrode's_own_atoms_gain_at_the_bottom_and_top_by_Bader": [0.0, -0.01], "cation_planes_from_the_bottom": {"height_A": [0.0, 2.49, 5.02, 7.55, 10.08, 12.62, 15.13, 17.44], "cations'_offset_above_their_layer's_anions_A": [null, 0.25, 0.26, 0.26, 0.26, 0.26, 0.18, null], "that_offset_in_the_bulk_A": [0.29, 0.29, 0.29, 0.29, 0.29, 0.29, 0.29, 0.29], "states_at_the_Fermi_level_per_eV_and_cation": [0.24, 0.014, 0.0023, 0.00052, 0.0012, 0.015, 0.059, 0.32], "cations'_mean_Bader_charge_e": [2.19, 2.66, 2.54, 2.6, 2.67, 2.64, 2.54, 1.96], "that_offset_without_the_defect_A": [null, 0.25, 0.26, 0.26, 0.26, 0.26, 0.18, null], "the_defect's_shift_of_the_bands_against_the_Fermi_level_eV": [0.0, 0.0, 0.02, 0.06, 0.03, 0.0, 0.0, 0.0]}}, "r²SCAN+rVV10_structure": {"formula": "O95Hf24Zr24Ti40N30", "cell_A": [[5.245, 0.0, 0.0], [0.005, 15.105, 0.0], [0.859, -7.669, 29.923]], "only_these_atoms_are_printed": "those within 4.5 Å of the defect", "the_emptied_site_x_y_z_A": [3.4, 5.79, 5.73], "atoms_x_y_z_A": "Zr 2.84 4.84 2.46; Hf 0.25 7.52 2.51; O 1.96 6.49 3.28; O 4.58 5.88 3.29; O 3.89 3.46 3.67; O 1.24 3.82 3.68; O 3.91 8.49 3.75; O 1.27 8.86 3.78; Hf 5.16 4.81 4.97; Zr 2.52 2.46 4.99; Hf 5.16 9.84 5.04; Zr 2.56 7.45 5.06; O 0.80 6.43 5.79; O 1.48 3.81 6.24; O 4.11 3.52 6.25; O 4.11 8.44 6.28; O 1.48 8.83 6.30; Zr 2.84 4.83 7.52; Hf 0.21 2.48 7.53; Hf 0.22 7.48 7.55; Zr 2.84 9.86 7.56; O 1.98 6.53 8.28; O 4.59 5.82 8.29; O 3.90 3.44 8.78; O 1.25 3.84 8.79; O 3.91 8.49 8.82"}, "run_times": ["r²SCAN+rVV10 relaxation of the film's bulk crystal in VASP (12 atoms): 974 s on 32 vCPUs (AMD EPYC).", "r²SCAN+rVV10, PBEsol, LDA, RPBE, TASK band edges of the film's bulk crystal in VASP (12 atoms): 110 s on 32 vCPUs (AMD EPYC).", "HSE06 band edges of the film's bulk crystal in VASP (12 atoms): 2,856 s on 32 vCPUs (AMD EPYC).", "r²SCAN+rVV10 Berry phases and PBEsol optical permittivity of the film's bulk crystal in VASP (12 atoms): 1,084 s on 32 vCPUs (AMD EPYC).", "r²SCAN+rVV10 relaxation of an electrode's bulk crystal in VASP (8 atoms): 752 s on 16 vCPUs (AMD EPYC).", "r²SCAN+rVV10 relaxation and single points of a molecule in VASP (2 atoms): 313 s on 16 vCPUs (AMD EPYC).", "search for an interface's structure with the learned potential PET-MAD, 2 runs (142 atoms): 795 to 835 s each on 32 vCPUs (AMD EPYC).", "first relaxation of a capacitor with the learned potential PET-MAD, 8 runs (178 to 214 atoms): 18 to 47 s each on 8 vCPUs (AMD EPYC, Intel Xeon).", "r²SCAN+rVV10 relaxation of a capacitor in VASP, with steps from PET-MAD, 16 runs (178 to 214 atoms): 3,230 to 9,263 s each on 32 vCPUs (AMD EPYC, Intel Xeon).", "search for a defect's site with the learned potential PET-MAD, 2 runs (214 atoms): 117 to 150 s each on 32 vCPUs (AMD EPYC, Intel Xeon).", "r²SCAN+rVV10 single point of a capacitor in VASP, with Bader charges by critic2, 2 runs (213 to 214 atoms): 2,485 to 2,504 s each on 32 vCPUs (AMD EPYC).", "PBEsol, LDA, RPBE single points of a capacitor in VASP, 2 runs (213 to 214 atoms): 2,857 to 3,266 s each on 32 vCPUs (AMD EPYC, Intel Xeon).", "PBEsol single point of a capacitor in VASP, 2 runs (213 to 214 atoms): 2,412 to 3,536 s each on 32 vCPUs (AMD EPYC).", "r²SCAN+rVV10 single point of a capacitor with spin in VASP, 2 runs (213 to 214 atoms): 5,030 to 5,934 s each on 32 vCPUs (AMD EPYC, Intel Xeon).", "TASK single point of a capacitor in VASP (214 atoms): 1,863 s on 32 vCPUs (AMD EPYC).", "r²SCAN+rVV10 band edges and Berry phase of a crystal that repeats the film's middle in VASP (12 atoms): 80 s on 32 vCPUs (AMD EPYC)."]}